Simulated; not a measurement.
{"formula": "Ca6Co(CN2)2N3", "space_group": "P2_12_12", "property": "orbital make-up of the electronic states", "method": {"name": "r²SCAN, with Löwdin's projections of the states", "program": "our DFT code", "known_error": "In our tests on 61 crystals, our DFT code and VASP agreed within 0.05 eV on a centre and 1 point on a share nine times in ten, but another choice of orbitals often changes a share by 10 to 60% of itself, and typically moves a centre by 0.1 eV, or by 0.3 for an early metal's d and 0.7 for a metal's p."}, "notes": ["Our DFT code projects the states on free atoms' orbitals, made orthogonal by Löwdin's method, and our own script averages over energy, so counts and shares are approximate.", "A shell's centre is the mean energy of the middle 80% of its filled states, over all its element's atoms, and its marks are the means around their 10% and 90% points. Its count includes its share of the bonds, so a formally empty shell has one too.", "What a shell has below the lowest energy that is counted, as in the 2s bands of N, O and F, is left out, so its count can be short.", "Energies are from the valence-band top, and states are counted down to −12 eV. A shell may have gaps between its marks, so its centre is a mean and needn't be a level. Weight in a distant band can pull a mark far out, and the centre too.", "The shares of the highest filled and the lowest empty state are means over any states that are degenerate with them. Those within 0.3 eV can differ, since a flatter band nearby can outweigh that state.", "The rest of the states lies in shells that aren't named, such as most elements' outer s, or in no orbital, as between the atoms. Most metals' empty p shells aren't projected on, so their neighbours' counts and shares take in part of that weight.", "The empty d shell of Ca is projected on for the shares, and not for the counts.", "The d shell of Ca is wide enough to take in part of the neighbours' states, so its weight in the filled states can be too high.", "The remaining notes are on the crystal's structure and ground state.", "r²SCAN can choose the wrong magnetic order, or give one to a crystal that really has none."], "caution": "The crystal's structure or ground state is in some doubt; see the notes after the results.", "values": {"filled_shells": {"Co 3d": {"electrons_per_atom": 7.6, "centre_eV": -1.85, "lower_mark_eV": -4.3, "upper_mark_eV": -0.2}, "C 2p": {"electrons_per_atom": 2.0, "centre_eV": -7.4, "lower_mark_eV": -7.8, "upper_mark_eV": -6.7}, "N 2p": {"electrons_per_atom": 4.4, "centre_eV": -3.8, "lower_mark_eV": -7.7, "upper_mark_eV": -1.2}}, "shares_within_0.3_eV_of_the_valence_band_top_percent": {"Co 3d": 85, "Ca 3d": 7, "N 2p": 5, "the rest": 3}, "shares_within_0.3_eV_of_the_conduction_band_bottom_percent": {"Ca 3d": 61, "N 2p": 8, "Co 3d": 7, "C 2p": 2, "the rest": 21}, "shares_of_the_highest_filled_state_percent": {"Co 3d": 87, "N 2p": 6, "Ca 3d": 4, "the rest": 3}, "shares_of_the_lowest_empty_state_percent": {"Ca 3d": 64, "N 2p": 7, "C 2p": 1, "the rest": 29}}, "structure": {"cell": {"a": 9.373, "b": 13.94, "c": 3.589}, "sites": [["Ca", "4c", 0.0643, 0.3898, 0.4115], ["Ca", "4c", 0.1018, 0.8379, 0.0421], ["Ca", "4c", 0.2389, 0.5513, 0.9114], ["Co", "2a", 0, 0, 0.5593], ["C", "4c", 0.2112, 0.2175, 0.7186], ["N", "2b", 0, 0.5, 0.9116], ["N", "4c", 0.1136, 0.2571, 0.8879], ["N", "4c", 0.1725, 0.9408, 0.562], ["N", "4c", 0.1817, 0.6822, 0.4247]], "relaxed_in": "r²SCAN", "starting_structure": "a guess, made by putting other elements into another crystal's structure, and relaxing or resizing it with learned potentials"}, "ground_state": {"method": "r²SCAN", "program": "our DFT code", "energy_above_hull_meV_per_atom": 0, "magnetic_order": "antiferromagnetic"}, "notes_on_the_results": {"notes": ["The remaining notes are on the crystal's structure and ground state.", "Without a U, the gap in r²SCAN of a compound with moments on an open d shell can be several times too narrow."]}, "run_times": {"this_property": ["Our DFT code, r²SCAN single point with density of states, 2 runs (64 atoms, 36 k-points, 192-point k-mesh for the density of states, spin-polarised): 12 to 13 min each on 16 vCPUs (AMD EPYC).", "Of these, the runs added for the analysis of the shells (methods run: r²SCAN) used 3.1 vCPU-hours.", "Of these, the runs added for the analysis of the band edges (methods run: r²SCAN) used 3.5 vCPU-hours.", "A calculation may also rest on runs that weren't added for it."]}}